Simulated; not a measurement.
{"series": "Defects on a site of Hf in zircon-type HfSiO4, at the charge -1", "what_changes": "the guest", "about": "These values are gathered from the members' own records, and the series may have further members that aren't given here. A pair of members is compared in the methods that have both. The methods disagree on it if two put it in opposite orders, each by more than any stated margin, and it's otherwise too close to tell if one is within that margin. Signs are counted likewise. A percentage is null where the mean size is within the margin. Agreement between methods doesn't show that they're right.", "quantities": [{"quantity": "the relaxation volume with the Fermi level tied to the valence band's edge, in Å³", "methods_and_checks": ["Plane-wave PAW DFT, from supercells' stresses, with each method on its own lattice. Against measurements, and as a share of their mean size, HSE06 missed the volumes of 12 dopants in Si, Ge, GaAs and diamond by 20% on average, the pressure shifts of 16 levels in Si, Ge, GaAs and InP by 19%, and the traceless dipoles of 6 defects in Si and diamond by 26%, with every clear sign right. Most of those levels' shifts are largely the band's own. No other host was checked, and so no oxide or nitride."], "members": [{"member": "Bi on a site of Hf", "HSE06": 14.6, "DD-r²SCAN": 14.2, "r²SCAN": 14.7}, {"member": "Co on a site of Hf", "HSE06": -3.2, "DD-r²SCAN": -3.6, "r²SCAN": -2.9}, {"member": "Cu on a site of Hf", "HSE06": -1.6, "DD-r²SCAN": -2.6, "r²SCAN": -1.6}, {"member": "Fe on a site of Hf", "HSE06": -2.6, "DD-r²SCAN": -2.9, "r²SCAN": -2.4}, {"member": "La on a site of Hf", "HSE06": 18.0, "DD-r²SCAN": 18.0, "r²SCAN": 18.2, "HSEsol": 17.4}, {"member": "Mn on a site of Hf", "HSE06": -3.5, "DD-r²SCAN": -3.7, "r²SCAN": -3.3}, {"member": "Ni on a site of Hf", "HSE06": -3.0, "DD-r²SCAN": -3.6, "r²SCAN": -2.5}, {"member": "Sb on a site of Hf", "HSE06": 11.4, "DD-r²SCAN": 11.0, "r²SCAN": 11.4}, {"member": "Sc on a site of Hf", "HSE06": 1.4, "DD-r²SCAN": 1.3, "r²SCAN": 1.4}, {"member": "Si on a site of Hf", "HSE06": 2.7, "DD-r²SCAN": 2.5, "r²SCAN": 2.4}, {"member": "Ti on a site of Hf", "HSE06": -0.6, "DD-r²SCAN": -0.7, "r²SCAN": -0.5}, {"member": "Y on a site of Hf", "HSE06": 9.0, "DD-r²SCAN": 9.0, "r²SCAN": 9.2, "HSEsol": 8.7}, {"member": "vanadium on a site of Hf", "HSE06": -2.0, "DD-r²SCAN": -2.1, "r²SCAN": -1.9}], "agreement": {"margin": 0.7, "all methods": {"on_each_member's_sign": {"agree": 12, "disagree": 0, "too_close_to_tell": 1}, "on_each_pair's_order": {"agree": 69, "disagree": 0, "too_close_to_tell": 9}}, "DD-r²SCAN against HSE06": {"on_each_member's_sign": {"agree": 12, "disagree": 0, "too_close_to_tell": 1}, "on_each_pair's_order": {"agree": 70, "disagree": 0, "too_close_to_tell": 8}, "mean_difference": -0.292, "mean_absolute_difference_as_percent_of_the_mean_size": 5.2, "mean_absolute_difference_in_changes_between_members_as_percent_of_their_mean_size": 3.7}, "r²SCAN against HSE06": {"on_each_member's_sign": {"agree": 12, "disagree": 0, "too_close_to_tell": 1}, "on_each_pair's_order": {"agree": 70, "disagree": 0, "too_close_to_tell": 8}, "mean_difference": 0.123, "mean_absolute_difference_as_percent_of_the_mean_size": 3.0, "mean_absolute_difference_in_changes_between_members_as_percent_of_their_mean_size": 2.5}, "HSEsol against HSE06": {"on_each_member's_sign": {"agree": 2, "disagree": 0}, "on_each_pair's_order": {"agree": 1, "disagree": 0}, "mean_difference": -0.45, "mean_absolute_difference_as_percent_of_the_mean_size": 3.3, "mean_absolute_difference_in_changes_between_members_as_percent_of_their_mean_size": 3.3}}}]}